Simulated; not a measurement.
{"formula": "Fr3RhF7", "space_group": "P4/mbm", "property": "orbital make-up of the electronic states", "method": {"name": "r²SCAN, with Löwdin's projections of the states", "program": "our DFT code", "known_error": "In our tests on 61 crystals, our DFT code and VASP agreed within 0.05 eV on a centre and 1 point on a share nine times in ten, but another choice of orbitals often changes a share by 10 to 60% of itself, and typically moves a centre by 0.1 eV, or by 0.3 for an early metal's d and 0.7 for a metal's p."}, "notes": ["Our DFT code projects the states on free atoms' orbitals, made orthogonal by Löwdin's method, and our own script averages over energy, so counts and shares are approximate.", "A shell's centre is the mean energy of the middle 80% of its filled states, over all its element's atoms, and its marks are the means around their 10% and 90% points. Its count includes its share of the bonds, so a formally empty shell has one too.", "What a shell has below the lowest energy that is counted, as in the 2s bands of N, O and F, is left out, so its count can be short.", "Energies are from the valence-band top, and states are counted down to −12 eV. A shell may have gaps between its marks, so its centre is a mean and needn't be a level. Weight in a distant band can pull a mark far out, and the centre too.", "The shares of the highest filled and the lowest empty state are means over any states that are degenerate with them. Those within 0.3 eV can differ, since a flatter band nearby can outweigh that state.", "The rest of the states lies in shells that aren't named, such as most elements' outer s, or in no orbital, as between the atoms. Most metals' empty p shells aren't projected on, so their neighbours' counts and shares take in part of that weight.", "The values leave out spin–orbit coupling.", "The remaining notes are on the crystal's structure and ground state.", "Nearly all the compounds of Fr from which the hull is built are copies of like elements' compounds, so a missing competing phase is likelier than usual.", "The magnetic orders were compared without spin–orbit coupling, which is strong on Rh, and can change which is lowest.", "r²SCAN can choose the wrong magnetic order, or give one to a crystal that really has none."], "caution": "The crystal's structure or ground state is in some doubt; see the notes after the results.", "structure": {"cell": {"a": 8.554, "c": 6.477}, "sites": [["Fr", "2a", 0, 0, 0], ["Fr", "4h", 0.189, 0.689, 0.5], ["Rh", "2d", 0, 0.5, 0], ["F", "2b", 0, 0, 0.5], ["F", "4g", 0.1573, 0.6573, 0], ["F", "8k", 0.3875, 0.8875, 0.211]], "relaxed_in": "r²SCAN", "starting_structure": "a guess, made by putting other elements into another crystal's structure, with its cell estimated from like compounds, by learned potentials and a fit to DFT's volumes"}, "values": {"filled_shells": {"Rh 4d": {"electrons_per_atom": 6.6, "centre_eV": -3.28, "lower_mark_eV": -6.3, "upper_mark_eV": -0.1}, "F 2p": {"electrons_per_atom": 5.6, "centre_eV": -3.14, "lower_mark_eV": -5.7, "upper_mark_eV": -0.5}}, "shares_within_0.3_eV_of_the_valence_band_top_percent": {"F 2p": 56, "Rh 4d": 40, "the rest": 4}, "shares_within_0.3_eV_of_the_conduction_band_bottom_percent": {"Rh 4d": 68, "F 2p": 30, "the rest": 2}, "shares_of_the_highest_filled_state_percent": {"Rh 4d": 60, "F 2p": 38, "the rest": 2}, "shares_of_the_lowest_empty_state_percent": {"Rh 4d": 69, "F 2p": 28, "the rest": 3}, "other_spins_edge_below_the_valence_band_top_eV": 0.21, "other_spins_edge_above_the_conduction_band_bottom_eV": 2.41, "top_and_bottom_have_opposite_spins": false}, "ground_state": {"method": "r²SCAN", "program": "our DFT code", "energy_above_hull_meV_per_atom": 0, "magnetic_order": "ferromagnetic", "kind_of_order_is_decided_in_this_method": false}, "notes_on_the_results": {"notes": ["The remaining notes are on the crystal's structure and ground state.", "The magnetic order is undecided, since the lowest states are too close to rank with confidence.", "Without a U, the gap in r²SCAN of a compound with moments on an open d shell can be several times too narrow."]}, "run_times": {"this_property": ["Our DFT code, r²SCAN single point with density of states (22 atoms, 80 k-points, 441-point k-mesh for the density of states, spin-polarised): 2.2 min on 16 vCPUs (Intel Xeon)."]}}